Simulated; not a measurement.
{"series": "Pairs of an interstitial H with a defect on a site of Sn in rutile SnO2, at the charge +1", "what_changes": "the partner", "about": "These values are gathered from the members' own records, and the series may have further members that aren't given here. A pair of members is compared in the methods that have both. The methods disagree on it if two put it in opposite orders, each by more than any stated margin, and it's otherwise too close to tell if one is within that margin. Signs are counted likewise. A percentage is null where the mean size is within the margin. Agreement between methods doesn't show that they're right.", "quantities": [{"quantity": "the relaxation volume with the Fermi level tied to the conduction band's edge, in Å³", "methods_and_checks": ["Plane-wave PAW DFT, from supercells' stresses, with each method on its own lattice. Against measurements, and as a share of their mean size, HSE06 missed the volumes of 12 dopants in Si, Ge, GaAs and diamond by 20% on average, the pressure shifts of 16 levels in Si, Ge, GaAs and InP by 19%, and the traceless dipoles of 6 defects in Si and diamond by 26%, with every clear sign right. Most of those levels' shifts are largely the band's own. No other host was checked, and so no oxide or nitride."], "members": [{"member": "Ga on a site of Sn", "HSE06": 8.0, "DD-r²SCAN": 7.6, "HSEsol": 7.2}, {"member": "In on a site of Sn", "HSE06": 16.2, "DD-r²SCAN": 15.7, "HSEsol": 15.3}], "agreement": {"margin": 0.7, "all methods": {"on_each_member's_sign": {"agree": 2, "disagree": 0}, "on_each_pair's_order": {"agree": 1, "disagree": 0}}, "DD-r²SCAN against HSE06": {"on_each_member's_sign": {"agree": 2, "disagree": 0}, "on_each_pair's_order": {"agree": 1, "disagree": 0}, "mean_difference": -0.45, "mean_absolute_difference_as_percent_of_the_mean_size": 3.7, "mean_absolute_difference_in_changes_between_members_as_percent_of_their_mean_size": 1.2}, "HSEsol against HSE06": {"on_each_member's_sign": {"agree": 2, "disagree": 0}, "on_each_pair's_order": {"agree": 1, "disagree": 0}, "mean_difference": -0.85, "mean_absolute_difference_as_percent_of_the_mean_size": 7.0, "mean_absolute_difference_in_changes_between_members_as_percent_of_their_mean_size": 1.2}}}]}